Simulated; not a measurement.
{"film": "amorphous In–Ga–Zn oxide (In:Ga:Zn = 3:1:2)", "defect": "an added N₂ molecule", "series": "N₂ molecules in amorphous In–Ga–Zn oxide (In:Ga:Zn = 3:1:2), from site to site", "method": "Plane-wave PAW DFT in our DFT code, at the one k-point (¼, ¼, ¼) and at the film's own fixed lattice. r²SCAN found the structures, with the middle of a smooth cutoff at 330 eV in the searches and then at 540 eV. HSE06, DD-PBE0 and HISS are single points at those structures, at 510 eV. DD-PBE0 has 1/ε∞ = 0.26 of exact exchange, by the film's calculated ε∞, and HISS is a double range-separated hybrid. An even number of electrons was relaxed without spin, and then tested for a lower magnetic state in r²SCAN, but not in the hybrids. \"HSE06, relaxed\" is no single point, but has each structure converged again in HSE06. At each charge DFT relaxed starting structures about the site. Where a first round of those gave a form of the wanted sort, with an even number of electrons, a learned potential proposed more. The lowest form of that sort was taken, which needn't be the lowest in the cell. Where hops were searched, it then settled, step by step, into any lower minimum that it reaches with its charge kept, either over less than 0.2 eV or, if that minimum is no hop away, by a way no higher than its lowest hop. The film wasn't annealed about it. Only whole, neutral N₂ was searched. The first starts lay within about 3.5 Å of the chosen O, and were followed wherever they relaxed to. No dispersion correction was added, which would lower a molecule's energy in the film. Its turning and rattling are treated as harmonic vibrations, which is crude in a wide void. A formation energy counts from the free molecule at rest. The edges are from a 2×2×2 mesh through Γ. Electrons that spread over more than a quarter of the atoms are the band's, and give no value. Atoms' charges and spins, lengths and harmonic wavenumbers are r²SCAN's, the last with all but the defect's own atoms held. A free energy adds the ideal gases, those atoms' modes and an O₂'s spin states, less the chosen O's three modes for each O of the film that those atoms include or replace, and no other change in the film's vibrations or edges. To see whether the glass itself had relaxed, each of r²SCAN's forms was undone and relaxed, which can miss a gain. A form one hop away wasn't, and may include one. It's the end of a hop that was recorded, and others may end lower. In, Ga and Zn count as bonded to O, F or N within 2.65, 2.35 and 2.5 Å, and to Cl within 0.35 more. Two anions are bonded within 2.1 Å, or 2.3 with Cl. A metal's count of O leaves out an added O₂. Its bond to O is broken or made if it passes that length by 0.15 Å on both sides. Coordinates are in Å from the middle of the defect's anions, or from the O that has most of a lone hole, as are a form's distances to the chosen site and to other forms. The film's change leaves out any atom that is added or taken out, with its bonds.", "film's_making": "The film is modelled by 7 cubic, periodic and stoichiometric cells of 168 atoms, with no surface and no hydrogen of their own. A learned potential cooled each from a melt, at 10 K/ps from 1,900 to 700 K, at no pressure. 1 more of this film's cells was dropped for beginning to crystallise. r²SCAN relaxed the cells to zero pressure, though a cube keeps a shear stress of about 1 GPa, and aged them: it put a vacancy (neutral, and +2) or a proton at each O, or a hydride beside each metal atom, relaxed, undid that and relaxed again, and kept any form that was over 0.04 eV lower with no O–O or metal–metal bond. A wider search can still find lower ones. A sputtered or ALD film isn't made so, and its structure may differ.", "known_errors": "At 30 sites of ten such defects in three compositions, r²SCAN's search was repeated with up to twice the starts and other random shakes. Of their 55 forms, 51 kept their energy within 0.05 eV. The other four differed by 0.3 to 0.5 eV (20 to 35% of r²SCAN's mean gap), two each way, so a search can miss a lower form. In cells four times as large, relaxed again in r²SCAN at the lower cutoff and with no new search, 55 formation energies moved by 0.13 eV, and 39 levels by 0.12 (root mean squares; both about 9% of that gap). Those of charged added O, of two holes and of two trapped electrons moved by up to 0.5. At the same structures, 16 r²SCAN levels differed in VASP by 0.04 eV, and 47 formation energies by 0.08 (root mean squares; 3 and 6% of that gap).", "lab_check": "No energy or level of this defect in an amorphous film was compared with a measurement, so those and their trends with composition are unchecked.", "cell": {"atoms": "In36 Ga12 Zn24 O96", "side_Å": 12.89, "film's_density_g/cm³": 6.19}, "site": "cell 7, site 144, an O that was chosen beside its cell's widest void", "cell's_gap_eV": {"r²SCAN": 1.17, "HSE06": 2.23, "DD-PBE0": 3.02, "HISS": 3.18, "HSE06, relaxed": 2.19}, "charges": [{"charge": "0", "starting_structures": "27", "it_is": "an N₂ molecule", "bonds": ["N–N at 1.102 Å"], "its_anions": [{"atom": "N", "its_metals_(and_how_many_O_each_has)": "Zn at 2.18 Å (3 O)", "Bader_charge_e": -0.1}, {"atom": "N", "its_metals_(and_how_many_O_each_has)": "Zn at 2.28 Å (4 O)", "Bader_charge_e": -0.05}], "from_the_chosen_site_Å": 2.98, "film's_change": {"furthest_move": "Zn by 0.48 Å", "bonds_broken": "1 In–O and 1 Zn–O", "bonds_made": "1 Zn–O"}, "atoms_within_3.5_Å_xyz": "N -0.49 0.00 0.25; N 0.49 0.00 -0.25; Zn -2.36 0.42 -0.78; Zn 0.51 1.10 -2.25; O -1.33 0.27 -2.31; O -0.10 0.43 2.69; O 2.63 0.07 1.15; O -1.38 -2.44 1.02; O 1.51 -2.57 -0.31; Ga 2.32 -1.75 1.11; O 0.98 2.69 -1.29; Zn 1.68 1.17 2.42; O -1.61 2.56 1.16; Ga -0.20 -3.24 -0.13; Zn -0.06 3.31 0.26; O 1.07 -0.46 -3.25; In -0.80 -1.58 2.97", "its_own_atoms'_wavenumbers_cm⁻¹": [2288, 354, 289, 261, 170, 153], "formation_energy_eV": {"r²SCAN": 1.13, "HSE06": 1.49, "DD-PBE0": 1.46, "HISS": 1.23, "HSE06, relaxed": 1.51}, "to_add_for_a_free_energy_eV": {"against": "1 bar of N₂", "100 °C": 0.63}}], "note_on_the_runs": "A run of rough relaxations has up to four, with the time of all and the steps of the longest.", "run_times": ["rough r²SCAN relaxations of a search, in our DFT code, 8 runs (168 to 170 atoms): 126 to 869 s each on 4 vCPUs (AMD EPYC).", "relaxations with a learned potential, and not DFT (170 atoms): 8 s on one shared H100.", "r²SCAN relaxation and single point, in our DFT code (170 atoms): 264 s on 8 vCPUs (AMD EPYC).", "single points in HSE06, DD-PBE0, HISS, with the search for lower states, in our DFT code (170 atoms): 56 s on one H100.", "HSE06 relaxation and single point, in our DFT code (170 atoms): 29 s on one H100.", "r²SCAN force constants by finite differences, in our DFT code, 2 runs (168 to 170 atoms): 528 to 923 s each on 8 vCPUs (Intel Xeon).", "the molecule N₂ in each method, with its modes, in our DFT code (2 atoms): 130 s on 8 vCPUs (AMD EPYC).", "rough r²SCAN relaxations of a search, in our DFT code (168 atoms): 68 s on 8 vCPUs (AMD EPYC).", "r²SCAN relaxation and single point, in our DFT code (168 atoms): 12 s on one H200.", "single points in HSE06, DD-PBE0, HISS, with the search for lower states, in our DFT code (168 atoms): 41 s on one H200.", "HSE06 relaxation and single point, in our DFT code (168 atoms): 31 s on one H200.", "single points in r²SCAN, HSE06, DD-PBE0, HISS, with the search for lower states, in our DFT code (168 atoms): 132 s on one H200.", "single points in HSE06, with the search for lower states, in our DFT code (168 atoms): 43 s on one H200."]}